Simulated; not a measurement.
{"subject": "Diffusion of H as an interstitial along the coincidence interface of Al3Sc(111) with two sheets of graphene", "series": ["Interstitials diffusing along the coincidence interface of Al3Sc(111) with two sheets of graphene, in which the moving element changes", "Diffusion of H as an interstitial along interfaces of Al3Sc (L12), in which the liner or cap changes"], "method": "Plane-wave PAW r²SCAN+rVV10, at a cutoff of 510 eV, with no spin–orbit coupling, zero-point energy, tunnelling or entropy. The periodic cell has 136 sites and one defect, 10.0 Å from its images. Its size is fixed, as are the atoms at its second interface, 15.6 Å away through the Al3Sc and 7.0 Å on the other side. The sheets were kept from sliding as a whole. The perfect crystal's cell has 108 sites, and meshes that are about as dense. A learned potential proposed the defect's forms and the hops between them, some of several atoms at once, from 4.5 Å into the Al3Sc, where heights are negative, to 1.0 Å beyond the interface. The guest wasn't tried on the sites of the C or inside that, where it may lie lower. An optimiser of ours then relaxed on r²SCAN+rVV10's forces the forms that might be lowest, and the forms and saddles of the lowest routes, aiming at 0.03 eV/Å, on 4 k-points and with a Gaussian smearing of 0.25 eV. Those runs had no spin. Hops in which atoms pass from site to site in a ring round the cell, or that take an antisite about half its width from the rest of the defect, were left out. Each relaxed hop was traced from end to end, in steps that move no atom by more than about 0.7 Å, so a short one may have no points but its ends and its top. No frequencies were calculated. Each energy is a single point on 28 k-points, with a search for lower electronic states, extrapolated from a smearing of 0.15 eV. There the program solves a few k-points and interpolates to the rest, and the search's trials take a coarser mesh. The other methods are such single points on r²SCAN+rVV10's deciding structures, on 28 k-points, scaled to their own volume of Al3Sc: rev-vdW-DF2 (480 eV, lengths × 1.0035) and RPBE+D4 (480 eV, lengths × 0.9961). Lengths, charges and moments are r²SCAN+rVV10's. A route is a chain of hops that carries H on without end, at least partly along the named direction, and its migration barrier is its highest point over that defect's lowest form. Each migration barrier counts from the lowest state in its own cell, so where the interface binds the mover it can have a higher one than the crystal and still carry more.", "known_errors": "In random cases without a gap, a second search, twice as hard and on another potential, changed the easiest direction's value by 0.03 eV on average (2% of the mean value), and by over 0.1 eV in 4 of 32, and the other direction's by 0.02 eV on average (1% of the mean value), and by over 0.1 eV in 3 of 32. In tests, mostly of metals' grain boundaries, a new search in a cell of about twice the area changed the easiest direction's value by 0.15 eV on average (8% of the mean value), and by over 0.1 eV in 7 of 12, and the other direction's by 0.13 eV on average (6% of the mean value), and by over 0.1 eV in 3 of 11. One ordered boundary or interface at 0 K isn't a real one, which is more disordered and has many routes.", "lab_check": "This sort missed its lab check, of activation energies along wires' interfaces. Differences between liners or caps were off by 0.39 eV, or 128% of their measured size. Real liners and caps are often amorphous, and ours are crystals.", "clean_interface": {"method": "r²SCAN+rVV10", "surface_cells_of_wire_and_partner": [3, 16], "angle_between_their_shortest_lattice_vectors_deg": 30.0, "wire_strain_percent": 0, "partner_principal_strains_percent": [1.8, 1.8], "wire_thickness_A": 15.6, "partner_thickness_A": 7.0, "wire_atoms_in_a_full_layer": 12, "wire_atoms_added_at_the_interface": 0, "wires_outer_layers": [{"atoms": 12, "spacing_from_the_partners_first_layer_A": 3.65}], "pairs_across_the_interface": {"Al-C": {"shortest_A": 3.61}, "Sc-C": {"shortest_A": 3.73}}, "work_of_separation_J_m2": 0.34, "work_of_parting_one_layer_within_the_wire_J_m2": 2.62, "found_by": "learned potentials' searches over translations and the number of the wire's formula units, with the lowest forms relaxed in r²SCAN+rVV10. The orientation and termination were chosen, and the interface was kept sharp."}, "in_the_perfect_crystal": [{"defect": "H as an interstitial", "searched": {"PET-MAD": {"starts": 29, "forms": 3, "paths": 29}, "r²SCAN+rVV10": {"forms": 2, "paths": 2}}, "forms": [{"form": "A", "H": {"neighbours_A": {"Al": [1.81, 1.82], "Sc": [2.06, 2.07]}, "next_atom_beyond_those_A": 2.55, "Voronoi_volume_A3": 9.3, "Bader_charge_e": -1.11}, "over_the_lowest_form_eV": {"r²SCAN+rVV10": 0.0}}, {"form": "B", "H": {"neighbours_A": {"Al": [1.83, 1.83, 1.84], "Sc": [1.92]}, "next_atom_beyond_those_A": 3.2, "Voronoi_volume_A3": 10.0, "Bader_charge_e": -1.17}, "over_the_lowest_form_eV": {"r²SCAN+rVV10": 0.01}}], "main_hops": [{"hop": 1, "between_forms": ["A", "A"], "atoms_that_move_A": [["H", 0.84]], "H_at_the_top": {"neighbours_A": {"Al": [1.83, 2.13, 2.13, 2.42], "Sc": [2.03, 2.03]}, "next_atom_beyond_those_A": 3.37, "Voronoi_volume_A3": 9.1, "Bader_charge_e": -1.15}, "top_over_its_two_ends_eV": {"r²SCAN+rVV10": [0.03, 0.03]}, "top_over_the_lowest_form_eV": {"r²SCAN+rVV10": 0.03}}, {"hop": 2, "between_forms": ["B", "A"], "atoms_that_move_A": [["H", 1.35]], "H_at_the_top": {"neighbours_A": {"Al": [1.73, 1.73], "Sc": [1.93]}, "next_atom_beyond_those_A": 2.42, "Voronoi_volume_A3": 10.1, "Bader_charge_e": -1.05}, "top_over_its_two_ends_eV": {"r²SCAN+rVV10": [0.16, 0.16]}, "top_over_the_lowest_form_eV": {"r²SCAN+rVV10": 0.16}}], "lowest_route_in_any_direction": {"hops_in_a_repeat": 5, "repeat_A": 4.08, "highest_hop": 2, "migration_barrier_eV": {"r²SCAN+rVV10": 0.16, "rev-vdW-DF2": 0.15, "RPBE+D4": 0.2}}}], "at_the_interface": [{"defect": "H as an interstitial", "searched": {"PET-MAD": {"starts": 93, "forms": 25, "paths": 245}, "r²SCAN+rVV10": {"forms": 4, "paths": 3, "further_tops_looked_at": 4}}, "forms": [{"form": "A", "H": {"height_A": -0.98, "neighbours_A": {"Al": [1.87, 1.88], "Sc": [2.01]}, "next_atom_beyond_those_A": 2.91, "Voronoi_volume_A3": 14.5, "Bader_charge_e": -0.92}, "over_the_lowest_form_eV": {"r²SCAN+rVV10": 0.0}}, {"form": "B", "H": {"height_A": -0.98, "neighbours_A": {"Al": [1.87, 1.88], "Sc": [2.01]}, "next_atom_beyond_those_A": 2.91, "Voronoi_volume_A3": 14.5, "Bader_charge_e": -0.92}, "over_the_lowest_form_eV": {"r²SCAN+rVV10": 0.0}}], "main_hops": [{"hop": 1, "between_forms": ["B", "B"], "atoms_that_move_A": [["H", 3.12]], "H_at_the_top": {"height_A": -0.81, "neighbours_A": {"Al": [1.69], "Sc": [2.0]}, "next_atom_beyond_those_A": 2.51, "Voronoi_volume_A3": 15.3, "Bader_charge_e": -0.83}, "top_over_its_two_ends_eV": {"r²SCAN+rVV10": [0.21, 0.21]}, "top_over_the_lowest_form_eV": {"r²SCAN+rVV10": 0.21}}, {"hop": 2, "between_forms": ["A", "A"], "atoms_that_move_A": [["H", 3.12]], "H_at_the_top": {"height_A": -0.81, "neighbours_A": {"Al": [1.69], "Sc": [2.0]}, "next_atom_beyond_those_A": 2.5, "Voronoi_volume_A3": 15.2, "Bader_charge_e": -0.83}, "top_over_its_two_ends_eV": {"r²SCAN+rVV10": [0.21, 0.21]}, "top_over_the_lowest_form_eV": {"r²SCAN+rVV10": 0.21}}, {"hop": 3, "between_forms": ["A", "B"], "atoms_that_move_A": [["H", 2.66]], "H_at_the_top": {"height_A": -0.39, "neighbours_A": {"Al": [1.6]}, "next_atom_beyond_those_A": 2.53, "Voronoi_volume_A3": 17.1, "Bader_charge_e": -0.7}, "top_over_its_two_ends_eV": {"r²SCAN+rVV10": [0.95, 0.95]}, "top_over_the_lowest_form_eV": {"r²SCAN+rVV10": 0.95}}], "lowest_route_along_[10-1]": {"hops_in_a_repeat": 4, "repeat_A": {"[10-1]": 8.65, "[-12-1]": 5.0}, "highest_hop": 3, "migration_barrier_eV": {"r²SCAN+rVV10": 0.95, "rev-vdW-DF2": 0.9, "RPBE+D4": 0.94}}, "lowest_route_along_[-12-1]": {"hops_in_a_repeat": 4, "repeat_A": {"[10-1]": 8.65, "[-12-1]": 5.0}, "highest_hop": 3, "migration_barrier_eV": {"r²SCAN+rVV10": 0.95, "rev-vdW-DF2": 0.9, "RPBE+D4": 0.94}}}], "result": {"in the perfect crystal": {"migration_barrier_eV": {"r²SCAN+rVV10": 0.16, "rev-vdW-DF2": 0.15, "RPBE+D4": 0.2}}, "along [10-1]": {"migration_barrier_eV": {"r²SCAN+rVV10": 0.95, "rev-vdW-DF2": 0.9, "RPBE+D4": 0.94}}, "along [-12-1]": {"migration_barrier_eV": {"r²SCAN+rVV10": 0.95, "rev-vdW-DF2": 0.9, "RPBE+D4": 0.94}}, "segregation_energy_eV_negative_if_bound": {"r²SCAN+rVV10": -1.23, "rev-vdW-DF2": -1.1, "RPBE+D4": -1.09}, "easiest_top_over_the_lowest_state_in_the_perfect_crystal_eV": {"r²SCAN+rVV10": -0.28, "rev-vdW-DF2": -0.21, "RPBE+D4": -0.16}, "easiest_direction_less_the_perfect_crystal_eV": {"r²SCAN+rVV10": 0.79, "rev-vdW-DF2": 0.75, "RPBE+D4": 0.74}, "agreement": "The methods agree on the sign. In r²SCAN+rVV10, rev-vdW-DF2 and RPBE+D4 the migration barrier is higher along the interface. They span 0.05 eV, or 6% of the largest.", "with_the_segregation_energy_counted": {"about": "That difference plus the segregation energy is the change in the activation energy of the flux that this defect carries, while it's dilute and in equilibrium with the perfect crystal. A strongly bound one soon fills its sites, and then gains less. Another defect may carry more.", "easiest_direction_less_the_perfect_crystal_eV": {"r²SCAN+rVV10": -0.44, "rev-vdW-DF2": -0.36, "RPBE+D4": -0.35}, "agreement": "The methods agree on the sign. In r²SCAN+rVV10, rev-vdW-DF2 and RPBE+D4 that flux has a lower activation energy along the interface. They span 0.09 eV, or 20% of the largest."}, "log10_rates": {"about": "The common logarithm of (kT/h) exp(−E/kT), per second, with that migration barrier as E. The prefactor is assumed, and entropies and correlation are left out, so it may be off by a few powers of ten. It's for a defect that is already there.", "at_100_C": {"easiest direction": {"r²SCAN+rVV10": 0.1, "rev-vdW-DF2": 0.7, "RPBE+D4": 0.2, "spread": 0.6}, "perfect crystal": {"r²SCAN+rVV10": 10.7, "rev-vdW-DF2": 10.9, "RPBE+D4": 10.2, "spread": 0.7}}, "at_400_C": {"easiest direction": {"r²SCAN+rVV10": 6.0, "rev-vdW-DF2": 6.4, "RPBE+D4": 6.1, "spread": 0.4}, "perfect crystal": {"r²SCAN+rVV10": 11.9, "rev-vdW-DF2": 12.0, "RPBE+D4": 11.6, "spread": 0.4}}}}, "structures": {"of": "H as an interstitial, at the interface, relaxed in r²SCAN+rVV10", "cell_A": [[8.6554, 4.9972, 0.0], [-8.6554, 4.9972, 0.0], [0.0, 0.0, 22.6063]], "interface_at_z_A": 11.3, "symbols": "Sc Al Al Al Sc Al Al Al Sc Al Al Al C C C C C C C C C C C C C C C C C C C C C C C C C C C C C C C C Sc Al Al Al Sc Al Al Al Sc Al Al Al Sc Al Al Al Sc Al Al Al Sc Al Al Al Sc Al Al Al Sc Al Al Al Sc Al Al Al Sc Al Al Al Sc Al Al Al Sc Al Al Al Sc Al Al Al Sc Al Al Al Sc Al Al Al C C C C C C C C C C C C C C C C C C C C C C C C C C C C C C C C H", "lowest_form_A": [[7.92, 4.58, 20.22], [0.74, 2.06, 20.08], [2.15, -0.39, 20.08], [6.46, -2.94, 20.09], [5.04, -0.42, 20.22], [6.51, 2.06, 20.08], [7.93, -0.39, 20.08], [3.57, 2.06, 20.08], [2.15, 4.58, 20.22], [3.62, 7.06, 20.09], [5.04, 4.61, 20.09], [0.69, 7.06, 20.08], [6.48, 3.74, 16.47], [5.76, 2.49, 16.47], [4.32, 4.99, 16.45], [3.6, 3.74, 16.47], [4.32, 2.49, 16.47], [3.6, 1.25, 16.48], [2.15, 6.24, 16.47], [1.43, 4.99, 16.48], [2.15, 3.74, 16.48], [1.43, 2.49, 16.48], [2.15, 1.24, 16.47], [1.43, -0.0, 16.48], [8.65, 2.49, 16.48], [7.92, 1.24, 16.48], [8.64, -0.0, 16.48], [7.92, -1.25, 16.47], [8.65, -2.5, 16.47], [7.92, -3.75, 16.47], [8.65, 4.99, 16.48], [7.92, 3.74, 16.48], [6.48, 1.25, 16.48], [5.76, -0.01, 16.48], [6.48, -1.26, 16.47], [5.76, -2.5, 16.45], [6.48, 6.24, 16.45], [5.76, 4.99, 16.45], [4.32, -0.01, 16.48], [3.6, -1.26, 16.47], [4.32, 7.49, 16.45], [3.6, 6.24, 16.45], [2.15, 8.74, 16.47], [1.43, 7.49, 16.47], [2.15, 7.92, 22.58], [3.57, 0.43, 22.52], [5.04, -2.11, 22.52], [0.73, 0.43, 22.52], [7.92, -2.08, 22.58], [0.69, 5.43, 22.52], [2.15, 2.89, 22.52], [6.5, 0.43, 22.52], [5.04, 2.92, 22.58], [6.46, 5.43, 22.52], [7.92, 2.89, 22.52], [3.61, 5.43, 22.52], [5.03, 6.26, 2.31], [6.47, -1.24, 2.31], [7.92, -3.74, 2.31], [3.59, -1.24, 2.31], [2.15, 1.26, 2.3], [3.58, 3.76, 2.31], [5.03, 1.26, 2.31], [0.7, 3.76, 2.31], [7.92, 1.26, 2.3], [0.7, 8.76, 2.31], [2.14, 6.25, 2.31], [6.47, 3.76, 2.31], [7.91, 4.6, 4.68], [0.7, 2.1, 4.66], [2.14, -0.4, 4.66], [6.47, -2.9, 4.67], [5.03, -0.41, 4.68], [6.47, 2.1, 4.66], [7.91, -0.4, 4.66], [3.58, 2.09, 4.66], [2.14, 4.6, 4.68], [3.58, 7.09, 4.67], [5.03, 4.59, 4.67], [0.7, 7.09, 4.66], [2.13, 7.93, 6.99], [3.6, 0.42, 7.07], [5.02, -2.03, 7.09], [0.69, 0.42, 7.04], [7.91, -2.06, 6.99], [0.72, 5.42, 7.07], [2.14, 2.96, 7.07], [6.45, 0.44, 7.04], [5.02, 2.93, 7.0], [6.49, 5.42, 7.09], [7.9, 2.96, 7.07], [3.57, 5.43, 7.08], [5.03, 6.28, 9.4], [6.41, -1.16, 9.47], [7.93, -3.8, 9.46], [3.57, -1.21, 9.5], [2.12, 1.27, 9.36], [3.54, 3.78, 9.51], [5.0, 1.26, 9.52], [0.69, 3.77, 9.49], [7.89, 1.26, 9.36], [0.66, 8.76, 9.52], [2.12, 6.24, 9.52], [6.47, 3.76, 9.51], [6.48, 3.74, 13.14], [5.04, 3.74, 13.14], [4.32, 4.99, 13.13], [2.88, 4.99, 13.14], [4.32, 2.49, 13.14], [2.88, 2.49, 13.14], [2.16, 6.24, 13.15], [0.72, 6.24, 13.16], [2.16, 3.74, 13.14], [0.72, 3.74, 13.15], [2.16, 1.24, 13.13], [0.71, 1.24, 13.13], [8.65, 2.49, 13.16], [7.21, 2.49, 13.15], [8.65, -0.0, 13.16], [7.21, -0.0, 13.15], [8.65, -2.5, 13.14], [7.21, -2.5, 13.14], [8.65, 4.99, 13.14], [7.21, 4.99, 13.14], [6.49, 1.24, 13.15], [5.04, 1.24, 13.14], [6.49, -1.25, 13.14], [5.04, -1.25, 13.14], [6.49, 6.24, 13.13], [5.04, 6.24, 13.12], [4.32, -0.01, 13.14], [2.88, -0.01, 13.14], [4.32, 7.49, 13.13], [2.88, 7.49, 13.14], [2.16, 8.74, 13.14], [0.72, 8.74, 13.15], [6.58, -2.81, 10.32]], "top_of_the_easiest_route_A": [[7.92, 4.58, 20.22], [0.74, 2.06, 20.08], [2.15, -0.39, 20.08], [6.46, -2.94, 20.09], [5.04, -0.42, 20.22], [6.51, 2.06, 20.08], [7.93, -0.39, 20.08], [3.57, 2.06, 20.08], [2.15, 4.58, 20.22], [3.62, 7.06, 20.09], [5.04, 4.61, 20.09], [0.69, 7.06, 20.08], [6.48, 3.74, 16.47], [5.76, 2.49, 16.47], [4.32, 4.99, 16.45], [3.6, 3.74, 16.47], [4.32, 2.49, 16.47], [3.6, 1.25, 16.48], [2.15, 6.24, 16.47], [1.43, 4.99, 16.48], [2.15, 3.74, 16.48], [1.43, 2.49, 16.48], [2.15, 1.24, 16.47], [1.43, -0.0, 16.48], [8.65, 2.49, 16.48], [7.92, 1.24, 16.48], [8.64, -0.0, 16.48], [7.92, -1.25, 16.47], [8.65, -2.5, 16.47], [7.92, -3.75, 16.47], [8.65, 4.99, 16.48], [7.92, 3.74, 16.48], [6.48, 1.25, 16.48], [5.76, -0.01, 16.48], [6.48, -1.26, 16.47], [5.76, -2.5, 16.45], [6.48, 6.24, 16.45], [5.76, 4.99, 16.45], [4.32, -0.01, 16.48], [3.6, -1.26, 16.47], [4.32, 7.49, 16.45], [3.6, 6.24, 16.45], [2.15, 8.74, 16.47], [1.43, 7.49, 16.47], [2.15, 7.91, 22.57], [3.57, 0.43, 22.51], [5.04, -2.11, 22.52], [0.73, 0.43, 22.51], [7.92, -2.08, 22.58], [0.69, 5.43, 22.51], [2.15, 2.89, 22.51], [6.5, 0.43, 22.51], [5.04, 2.92, 22.57], [6.46, 5.43, 22.51], [7.92, 2.89, 22.52], [3.62, 5.43, 22.51], [5.04, 6.25, 2.29], [6.48, -1.25, 2.3], [7.92, -3.75, 2.3], [3.59, -1.25, 2.3], [2.15, 1.25, 2.29], [3.59, 3.75, 2.3], [5.04, 1.25, 2.29], [0.71, 3.75, 2.3], [7.92, 1.25, 2.3], [0.7, 8.75, 2.3], [2.15, 6.24, 2.29], [6.48, 3.75, 2.3], [7.92, 4.59, 4.68], [0.71, 2.09, 4.66], [2.15, -0.41, 4.65], [6.48, -2.91, 4.66], [5.03, -0.41, 4.65], [6.48, 2.08, 4.65], [7.92, -0.42, 4.66], [3.59, 2.08, 4.65], [2.15, 4.58, 4.65], [3.6, 7.08, 4.65], [5.03, 4.58, 4.65], [0.71, 7.08, 4.65], [2.15, 7.91, 6.96], [3.62, 0.4, 7.05], [5.03, -2.06, 7.04], [0.72, 0.4, 7.04], [7.92, -2.09, 7.01], [0.73, 5.4, 7.04], [2.15, 2.94, 7.04], [6.45, 0.4, 7.04], [5.03, 2.91, 6.96], [6.46, 5.39, 7.04], [7.92, 2.93, 7.05], [3.56, 5.4, 7.05], [5.03, 6.26, 9.37], [6.42, -1.2, 9.43], [7.92, -3.84, 9.38], [3.6, -1.23, 9.48], [2.15, 1.26, 9.37], [3.57, 3.77, 9.48], [5.03, 1.24, 9.48], [0.75, 3.8, 9.43], [7.91, 1.25, 9.35], [0.7, 8.73, 9.45], [2.15, 6.23, 9.48], [6.47, 3.73, 9.45], [6.49, 3.74, 13.15], [5.04, 3.74, 13.14], [4.32, 4.99, 13.14], [2.88, 4.99, 13.14], [4.32, 2.49, 13.14], [2.88, 2.49, 13.14], [2.16, 6.24, 13.15], [0.72, 6.24, 13.16], [2.16, 3.74, 13.15], [0.72, 3.74, 13.16], [2.16, 1.24, 13.14], [0.72, 1.24, 13.16], [8.65, 2.49, 13.16], [7.21, 2.49, 13.16], [8.65, -0.01, 13.16], [7.21, -0.01, 13.16], [8.65, -2.5, 13.18], [7.21, -2.5, 13.18], [8.65, 4.99, 13.16], [7.21, 4.99, 13.16], [6.49, 1.24, 13.16], [5.04, 1.24, 13.15], [6.49, -1.25, 13.16], [5.04, -1.25, 13.15], [6.49, 6.24, 13.16], [5.04, 6.24, 13.14], [4.32, -0.01, 13.14], [2.88, -0.01, 13.14], [4.32, 7.49, 13.14], [2.88, 7.49, 13.14], [2.16, 8.74, 13.15], [0.72, 8.74, 13.15], [7.91, -3.38, 10.91]]}, "run_times": ["r²SCAN+rVV10 stresses of the perfect crystal, for its lattice, in the DFT code (4 atoms): 7 s on 16 vCPUs (AMD EPYC).", "search for forms and paths on the learned potential PET-MAD (137 atoms): 3,260 s on 16 vCPUs (Intel Xeon).", "r²SCAN+rVV10 relaxations of forms, paths and saddles in the DFT code, 5 runs (137 atoms): 16 to 82 s each on one H100.", "force constants on the learned potential PET-MAD, from which DFT's optimiser starts, 3 runs (137 atoms): 60 to 118 s each on 8 vCPUs (AMD EPYC, Intel Xeon).", "search for forms and paths on the learned potential PET-MAD, 6 runs (109 to 137 atoms): 2 to 1,102 s each on 8 vCPUs (AMD EPYC, Intel Xeon).", "r²SCAN+rVV10 single point, with a search for lower electronic states, in the DFT code, 6 runs (136 to 137 atoms): 26 to 41 s each on one H100.", "rev-vdW-DF2 stresses of the perfect crystal, for its lattice, in the DFT code (4 atoms): 7 s on 16 vCPUs (AMD EPYC).", "rev-vdW-DF2 single point, with a search for lower electronic states, in the DFT code, 4 runs (136 to 137 atoms): 18 to 26 s each on one H100.", "RPBE+D4 stresses of the perfect crystal, for its lattice, in the DFT code (4 atoms): 8 s on 16 vCPUs (AMD EPYC).", "RPBE+D4 single point, with a search for lower electronic states, in the DFT code, 4 runs (136 to 137 atoms): 16 to 18 s each on one H100.", "r²SCAN+rVV10 relaxations of forms, paths and saddles in the DFT code, 4 runs (109 atoms): 259 to 392 s each on 8 vCPUs (AMD EPYC 9755).", "r²SCAN+rVV10 single point, with a search for lower electronic states, in the DFT code, 5 runs (108 to 109 atoms): 325 to 637 s each on 8 vCPUs (AMD EPYC 9755).", "rev-vdW-DF2 single point, with a search for lower electronic states, in the DFT code, 4 runs (108 to 109 atoms): 170 to 220 s each on 8 vCPUs (AMD EPYC 9755, Intel Xeon 6975P-C).", "RPBE+D4 single point, with a search for lower electronic states, in the DFT code, 4 runs (108 to 109 atoms): 117 to 257 s each on 8 vCPUs (AMD EPYC, AMD EPYC 9755)."]}